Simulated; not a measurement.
{"what": "One Kr atom of 25 eV hits a rearranged form of amorphous SiO₂ with F, along the normal, as an ion from a plasma would", "aimed_at": "point 1 of an evenly scattered sequence", "series": "Other records change one of the energy, the projectile, the angle, the aim and the surface.", "method": "Born–Oppenheimer dynamics on r²SCAN forces from plane-wave PAW DFT in VASP, at a cutoff of 400 eV, with the PAW files O_GW_new, Si_GW, H_GW, F_GW_new and Kr_GW, the Γ point, Gaussian smearing of 0.08 eV and no dipole correction. Our script moved the atoms by velocity Verlet, with a varying time step. The slab was relaxed in r²SCAN, to forces of 0.12 eV/Å, and starts at rest, with no thermal or zero-point motion. The Kr arrives as a neutral atom with 25 eV far from the surface, and stands for an ion that has been neutralised on its way in. The atoms at the slab's back are on weak springs, with friction and a mass of at least 16 daltons, so that they take up the shock as a deep solid would. Atoms over 6.8 Å to the side of the first contact have a weaker friction, which takes up what would have spread sideways, unless the projectile has touched them or they're off their sites. Spin-polarised states are tried as atoms come loose. They're also tried every 70 steps while a bond is broken. If a trial's state is lower, and the atom or group that gains the moment is loose, that gets the difference back as motion, having been pulled back by too high a state. Otherwise the difference is lost. Whatever comes clear of the slab is taken out of the cell, and its energy is corrected for the rest of its way by calculating it and the slab apart. The run ends 60 fs after the last atom had 1 eV or was on its way out, or at a limit of time or steps. It goes on for up to 510 fs after the hardest collision while a halogen, or a projectile heavier than He, is driven in and most of the energy is potential, since it may then rebound. If a bond has changed, an atom other than H is over 2 Å from its place, or the slab has gained or lost an atom, it's then relaxed with its back held, which is a sudden quench.", "surface": "The slab was cut from a glass that the learned potential PET-MAD-S 1.6 quenched from the melt, and that r²SCAN+rVV10 relaxed to zero stress. Its lower part is held, and the cut bonds there are capped with H or OH. That potential chose which silanols to condense, and annealed the top, and r²SCAN+rVV10 then chose among several forms. F took the place of every silanol's OH, and one Si bears two. This is one patch of 1.5 nm² of one glass, whose sites differ from each other and from other patches'. It has strained small rings, and hollows about 5 Å deep. Its highest filled level lies at its back. All that, and any count in its name, describes the surface as it was first made. A further search with nothing added, on learned potentials and then in DFT, found a rearranged form, which is the start here. Its energy against the first, in eV a cell, is -1.61 in r²SCAN+rVV10, -1.81 in RPBE and -1.60 in rev-vdW-DF2. Back bonds broken: 3 Si–O. New ones: 3 Si–O. A real surface needn't have this form. For this impact it was repeated sideways, to 2 times the area. The cell is Si₅₈O₁₀₈F₁₂H₁₂, over 290 Å², and 10.7 Å thick. Here only 38 atoms count as its back, and the rest are free.", "known_errors": "This is one trajectory, and no yield or mean. The first collision changes smoothly with the aim and the energy, but what leaves and what damage stays can change wholly with a shift of a few tenths of an Å, as a real surface's vibrations would bring. The surface is undamaged, where one under a plasma is soon disordered. The electrons stay in their ground state, so an ion's neutralisation energy and any heating of the electrons are left out. Along the part of its path that lies no more than 1 Å outside the slab, Lindhard and Scharff's formula puts the projectile's loss to them at 1.5 eV (6% of its energy), which is only a rough guide for so slow an atom, and ignores the slab's gap, which should lessen it. The usual cells' sizes and frictions were tested with the learned potential NEP89 and a ZBL repulsion, on 780 impacts of Ar at 25 to 75 eV on 13 surfaces, against cells of about 800 to 1,500 atoms, which for the amorphous ones were wider but no deeper. The projectile's fate was the same in 97%, and the energy that it kept differed by a mean 0.4% of the impact's. Where either cell lost an atom off its top, both lost as many in about 70%. The counts of broken bonds differed by 28% of their mean. This sort of impact hasn't been checked against measurements.", "doubts": ["Some of these results are doubtful; see the notes after them."], "depths": "Depths count down from the host's top, which is the highest atom of its own elements in the slab at rest, outside any loose molecule, and are negative above that. Bonds are judged by distance.", "first_atoms_near_the_line_of_flight_in_r²SCAN": [{"atom": "F", "depth_Å": 1.39, "off_the_line_by_Å": 0.56, "bonded_to": "1 Si", "its_shortest_bond_Å": 1.57, "Bader_charge_e": -0.83}, {"atom": "Si", "depth_Å": 2.26, "off_the_line_by_Å": 0.92, "bonded_to": "3 O and 1 F", "its_shortest_bond_Å": 1.57, "Bader_charge_e": 3.24}, {"atom": "O", "depth_Å": 3.13, "off_the_line_by_Å": 1.32, "bonded_to": "2 Si", "its_shortest_bond_Å": 1.61, "Bader_charge_e": -1.6}, {"atom": "O", "depth_Å": 3.16, "off_the_line_by_Å": 1.89, "bonded_to": "2 Si", "its_shortest_bond_Å": 1.62, "Bader_charge_e": -1.62}], "outcome_in_r²SCAN": "The Kr is reflected, and keeps 1.78 eV (7.1% of its energy). Nothing else leaves within 491 fs. Once relaxed, atoms of the slab that have moved by over 1 Å: 1 Si and 1 F (the deepest began 2.3 Å beneath the host's top). The furthest move is 5.33 Å. Bonds between its remaining atoms that are broken: 1 Si–F. New ones: 1 Si–F and 1 Si–O (1.69 to 1.79 Å).", "the_trajectory_in_r²SCAN": {"fs": 491, "steps": 186, "the_projectile's_greatest_depth_Å": 2.38, "its_closest_approaches_Å": {"F": 1.84, "O": 2.29, "Si": 1.96}, "what_came_clear": [{"what": "Kr", "through": "the top", "clear_after_fs": 431, "kinetic_energy_far_away_eV": 1.78, "degrees_from_the_normal": 21, "turned_by_degrees": 159, "cost_of_the_rest_of_its_way_when_taken_out_eV": 0.03}], "greatest_kinetic_energy_of_one_of_the_slab's_atoms_eV": {"O": {"in_the_trajectory": 5.07, "from_a_head-on_collision_of_two_free_atoms": 13.46}, "Si": {"in_the_trajectory": 2.27, "from_a_head-on_collision_of_two_free_atoms": 18.8}, "F": {"in_the_trajectory": 10.08, "from_a_head-on_collision_of_two_free_atoms": 15.07}}, "where_the_energy_is_at_the_end_eV": {"the_motion_of_all_that_left": 1.78, "the_motion_of_all_that_stayed": 4.17, "potential_energy": 6.75, "taken_up_by_friction": 13.11, "lost_by_the_total's_error": -0.81}, "some_steps": {"columns": ["fs", "the projectile's depth, Å", "its kinetic energy, eV", "its nearest atom, Å", "the slab's kinetic energy, eV", "the potential energy, eV"], "rows": [[1.3, -1.95, 25.02, "F 3.38", 0.0, -0.02], [9.8, -1.3, 24.86, "F 2.74", 0.0, 0.13], [18.5, -0.65, 23.13, "F 2.15", 0.11, 1.72], [28.0, -0.01, 15.4, "F 1.84", 3.78, 5.81], [41.2, 0.65, 8.45, "Si 2.04", 10.73, 5.75], [57.6, 1.25, 4.65, "Si 2.07", 10.77, 9.49], [78.2, 1.73, 3.3, "O 2.40", 8.12, 13.51], [144.3, 2.38, 0.08, "O 2.40", 8.78, 14.93], [257.7, 1.12, 1.56, "O 2.94", 7.16, 10.69], [350.1, -0.56, 1.81, "O 3.43", 5.1, 9.3], [410.1, -1.7, 1.81, "F 3.58", 4.77, 7.94], [452.1, null, null, null, 4.43, 7.29]]}}, "the_hardest_collision": {"about": "The step with the greatest force on the projectile, before anything had left. Its potential energy counts from the slab at rest and the projectile far away, and is a single point in each method on r²SCAN's structures.", "fs": 28.0, "depth_Å": -0.01, "nearest_atom": "F", "distance_Å": 1.84, "r²SCAN_force_eV_per_Å": 17.1, "the_projectile's_kinetic_energy_eV": 15.4, "potential_energy_eV": {"r²SCAN": 5.81, "r²SCAN+rVV10": 5.67, "PBEsol": 5.41, "RPBE": 6.17}, "the_methods'_spread": "0.76 eV, which is 3% of the impact's energy"}, "afterwards": {"about": "The slab was relaxed in r²SCAN to forces of 0.06 eV/Å, which can leave a few tenths of an eV of strain. The lasting energy is that of this slab, and of each atom or group that was taken out, relaxed and at rest, over the untouched slab's and the free projectile's. The other methods' are single points on r²SCAN's structures.", "lasting_energy_eV (negative is downhill)": {"r²SCAN": 3.9, "r²SCAN+rVV10": 3.92, "PBEsol": 3.56, "RPBE": 3.7}, "methods_on_its_sign": "they agree", "starting_places_with_no_like_atom_within_1_Å": "1 Si and 1 F", "the_furthest_moves_of_over_1_Å": ["F from 0.36 -0.43 -1.39 to -1.05 -1.48 -6.42", "Si from 0.29 0.87 -2.26 to 0.04 1.77 -2.84"]}, "starting_structure": {"about": "36 atoms at and beneath the first contact, relaxed in r²SCAN. All places are in Cartesian Å, with x and y from the aim, and z from the host's top. The line of flight crosses x = y = 0 at z = 2.78.", "cell": [[11.864, 12.041, 0.0], [-12.232, 12.041, 0.0], [0.0, 0.0, 24.7]], "r²SCAN_gap_on_these_k-points_eV": 6.52, "atoms": ["F 4.53 1.48 0.84", "F 0.33 4.23 0.21", "O 2.47 2.71 0.00", "F -3.18 -2.47 0.00", "F 0.85 -3.90 -0.19", "Si 3.93 2.18 -0.43", "Si 1.18 3.33 -0.76", "O -1.56 -4.11 -1.17", "O 0.21 2.14 -1.27", "Si -2.95 -3.28 -1.33", "F 0.36 -0.43 -1.39", "Si 0.03 -4.22 -1.49", "O 3.81 1.10 -1.64", "O 1.75 4.20 -1.99", "Si 0.29 0.87 -2.26", "O -2.91 -2.21 -2.56", "O 0.44 -3.18 -2.65", "O -1.08 0.76 -3.13", "Si 3.25 0.81 -3.13", "O 1.63 0.96 -3.16", "O -3.22 2.38 -3.39", "O 3.68 -0.69 -3.55", "O 3.67 -3.30 -3.79", "O -2.25 -4.27 -3.90", "Si -2.48 -2.68 -4.05", "Si -1.85 1.82 -4.07", "O 3.90 1.86 -4.19", "Si 0.32 -2.80 -4.21", "O -0.73 2.95 -4.32", "O -1.07 -1.99 -4.44", "Si 3.19 -1.93 -4.48", "O 1.57 -1.85 -4.59", "Si -0.68 4.52 -4.67", "O 0.31 -4.16 -5.13", "O -2.38 1.22 -5.46", "O -0.77 0.17 -7.22"]}, "notes_on_the_results": {"doubts": ["The total energy rose by up to 0.84 eV (3% of the impact's energy)."]}, "run_times": ["r²SCAN relaxation in VASP, 2 runs (190 atoms): 3,731 to 4,796 s each on 32 vCPUs (AMD EPYC, Intel Xeon).", "single points of a free atom or molecule in VASP, in several spin states (r²SCAN) (1 atoms): 33 s on 16 vCPUs (AMD EPYC).", "a leg of a r²SCAN trajectory in VASP, 4 runs (191 atoms): 4,968 to 7,367 s each on 32 vCPUs (AMD EPYC, Intel Xeon).", "single points in VASP (r²SCAN, r²SCAN+rVV10, PBEsol, RPBE), 3 runs (190 to 191 atoms): 484 to 1,447 s each on 32 vCPUs (AMD EPYC).", "single points of a free atom or molecule in VASP, in several spin states (r²SCAN, r²SCAN+rVV10, PBEsol, RPBE) (1 atoms): 46 s on 16 vCPUs (AMD EPYC).", "r²SCAN relaxation in VASP, after an impact (190 atoms): 6,194 s on 32 vCPUs (Intel Xeon).", "r²SCAN single point in VASP, with Bader's charges by critic2 (190 atoms): 680 s on 32 vCPUs (AMD EPYC)."]}